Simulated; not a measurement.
{"material": "P-3m1 Ag₂F(01-11) on F-43m InP(110)", "family": "metals on semiconductors and insulators", "design": {"substrate": "InP", "film": "Ag2F", "fit": 1}, "method": "One abrupt interface between two stoichiometric slabs in vacuum, at 0 K, with the film strained to the substrate. Indices are on the axes of each space group's standard setting. Each crystal was relaxed beforehand in r²SCAN+rVV10 in VASP. The learned potential PET-MAD ranked its faces and endings, and with D3 chose the arrangement, and but for magnetic metals and some other magnets set the film's thinning and inner displacements and each slab's far face, which DFT holds as they are. r²SCAN+rVV10 in our DFT code (PAW, 480 eV, dipole correction) relaxed up to 6 Å on each side of the interface, and the same atoms of each slab alone, for up to three pairs of endings. The values are those of the pair with the highest work of separation less the cost of its two cuts, which is the potential's less what the bare slabs gain in DFT. Band edges are those of the unstrained bulk crystals in HSE06, plus any spin–orbit shift from r²SCAN in VASP, lined up by the atoms' potentials in each slab's middle, and followed to the interface along any field there.", "check_against_measurements": {"summary": "The barriers were compared with published measurements on 249 pairs, whatever face was measured and with a pair's two barriers related by its measured gap, and were 0.45 eV off for electrons and 0.53 for holes (root mean square), with the largest misses on wide gaps. Their differences between two substrates under one metal beat predicting none, though for electrons only narrowly without the gaps of over 5 eV, but those between two metals on one substrate didn't: they were 0.44 eV off against 0.38, though 70% of those measured at 0.2 eV or more had the right sign. The works were compared with those of 62 pairs, mostly from liquid drops on ceramics or glass and then raised by 28% (the median by which the solid metals' calculated surface energies exceed their liquids' measured surface tensions), and were 0.76 J/m² too high on average, most of all on nitrides, SiC and diamond, and their differences were worse than predicting none (1.04 against 0.54 J/m²). The dipole is unchecked. Where two metals' barriers were calculated to differ by 0.65 eV or more, the measured difference was typically a third of that, so a ranking of metals is the calculation's, and may not hold in real contacts. The 25 electron barriers that were calculated at 0.6 eV or less, with 1.5 eV or more for holes, were 0.5 eV too low on average. About a fifth of the library was added after this comparison: most of its magnets, ordered alloys and semimetals, every crystal of over 24 atoms, and those with Pr, Nd or a noble gas. Eleven electron barriers with those metals, seven of them Cr's, were then 0.77 eV off, or 0.43 without Cr on BN, which was 2.2 eV too low. Three more were stopped unfinished.", "properties": {"electron barrier": {"bar": "missed, with an error in a change of substrate of 0.63 eV, against a bar of 0.40 and 1.31 for predicting no change", "least_change_taken_as_resolved": "0.65 eV"}, "hole barrier": {"bar": "missed, with an error in a change of substrate of 0.80 eV, against a bar of 0.40 and 1.71 for predicting no change", "least_change_taken_as_resolved": "0.8 eV"}}, "failed": {"a barrier's change between two metals on one substrate": "an error of 0.44 eV, against a bar of 0.40 and 0.38 for predicting no change", "work of separation": "an error in a change of 1.04 J/m², against a bar of 0.45 and 0.54 for predicting no change"}}, "known_limit": "Against measurements of liquid metals on crystals with a gap, this method's works of separation did worse than predicting no change. They are those of ideal, clean faces, and can be many times the measured ones, above all on diamond, SiC and nitrides. Our DFT code often warns that a k-mesh, which is shifted off Γ, lacks the crystal's symmetry. For 107 bulk crystals with that warning, the HSE06 gaps were within 0.1 eV of VASP's. Its effect on the slabs is untested.", "warnings": ["Nothing tests how far the two crystals would react in time, or whether this interface could be grown. Other faces, endings or oxygen contents can give very different values."], "caution": "Some of these results are doubtful; see the notes after them.", "substrate": {"formula": "InP", "space_group": "F-43m", "lattice_lengths_A": [5.886, 5.886, 5.886], "face": "(110)", "cells_in_the_ending": 1, "outer_planes_before_relaxing": "InP, InP at 2.1 Å", "on_the_relaxed_bare_face": "each element's outermost atom lies at a depth of 0.0 Å for P and 0.7 Å for In", "hse06_gap_eV": 1.38, "r2scan_rvv10_gap_without_spin_orbit_coupling_eV": 1.06, "spin_orbit_coupling_included": true, "bare_ionisation_energy_eV": 5.61, "bare_electron_affinity_eV": 4.23}, "film": {"formula": "Ag2F", "space_group": "P-3m1", "lattice_lengths_A": [2.97, 2.97, 5.714], "face": "(01-11)", "cells_in_the_ending": 1, "outer_planes_before_relaxing": "Ag₂F, Ag₂F at 2.4 Å", "on_the_relaxed_bare_face": "each element's outermost atom lies at a depth of 0.0 Å for F and 0.1 Å for Ag", "note": "The lattice lengths are the unstrained crystal's, and the bare levels the strained film's.", "bare_work_function_eV": 4.69}, "fit": "4 cells of Ag₂F(01-11) on 3 of InP(110), with [2-1-10] along [001], in 73.5 Å² and 126 atoms; the film is strained by −0.4% and −0.9% in the plane and +1.1% along its normal", "values": {"electron_barrier_eV": 0.56, "hole_barrier_eV": 0.82, "work_of_separation_J_per_m2": 1.07, "shortest_distance_across_A": 2.13, "interface_dipole_eV": -0.11}, "standard_errors": {}, "definitions": {"electron_barrier_eV": "The substrate's conduction edge less the Fermi level.", "hole_barrier_eV": "The Fermi level less the substrate's valence edge.", "work_of_separation_J_per_m2": "The energy to part the interface into two relaxed slabs, with the film still strained.", "shortest_distance_across_A": "The shortest distance between an atom of the substrate and one of the film.", "interface_dipole_eV": "How far joining raises the film's levels against the substrate's, from where a common vacuum level puts them."}, "search": ["the learned potential PET-MAD, with D3's dispersion, relaxed 32 placings, and has a work of separation of 1.11 J/m² for this one", "InP ends, before relaxing and in one cell of its face, in InP, InP at 2.1 Å", "Ag₂F ends, before relaxing and in one cell of its face, in Ag₂F, Ag₂F at 2.4 Å"], "other_endings": [], "bonding": "shortest distance across 2.13 Å (F–In, the film's atom first); contacts within 1.17 times their covalent radii and 0.7 Å of both atoms' shortest: F–In 2.7 per nm² at 2.13–2.14 Å, Ag–P 6.8 per nm² at 2.50–2.71 Å, Ag–In 4.1 per nm² at 2.85–3.21 Å", "structure": {"cell_A": [[0.0, 5.886, 0.0], [-12.486, 0.0, 0.0], [0.0, 0.0, 48.0]], "symbols": "In P In P In P In P In P In P In P In P In P In P In P In P In P In P In P In P In P In P In P In P In P In P In P In P In P In P In P In P In P In P In P In P In P Ag F Ag Ag F Ag Ag F Ag Ag F Ag Ag F Ag Ag F Ag Ag F Ag Ag F Ag Ag F Ag Ag F Ag Ag F Ag Ag F Ag Ag F Ag Ag F Ag Ag F Ag Ag F Ag Ag F Ag Ag F Ag Ag F Ag Ag F Ag", "substrate_atoms": 66, "positions_from_the_learned_potential_A": [[-8.33, 5.47, 8.11], [-6.24, 4.23, 7.45], [-6.24, 2.93, 9.67], [-8.32, 1.47, 9.77], [-8.32, 5.87, 11.86], [-6.24, 4.38, 11.8], [-6.24, 2.94, 13.91], [-8.32, 1.47, 13.91], [-8.32, 0.0, 15.99], [-6.24, 4.41, 15.99], [-6.24, 2.94, 18.07], [-8.32, 1.47, 18.07], [-8.32, 0.0, 20.15], [-6.24, 4.41, 20.15], [-6.24, 2.94, 22.23], [-8.32, 1.47, 22.23], [-8.36, 5.87, 24.29], [-6.26, 4.41, 24.3], [-6.24, 2.96, 26.39], [-8.33, 1.5, 26.32], [-8.16, 5.86, 28.31], [-6.18, 4.32, 28.51], [-4.16, 5.47, 8.11], [-2.08, 4.23, 7.45], [-2.08, 2.93, 9.67], [-4.16, 1.47, 9.77], [-4.16, 5.87, 11.86], [-2.08, 4.38, 11.8], [-2.08, 2.94, 13.91], [-4.16, 1.47, 13.91], [-4.16, 0.0, 15.99], [-2.08, 4.41, 15.99], [-2.08, 2.94, 18.07], [-4.16, 1.47, 18.07], [-4.16, 0.0, 20.15], [-2.08, 4.41, 20.15], [-2.08, 2.94, 22.23], [-4.16, 1.47, 22.23], [-4.17, 5.85, 24.27], [-2.06, 4.42, 24.3], [-2.11, 2.9, 26.34], [-4.18, 1.47, 26.31], [-4.16, 5.82, 28.3], [-2.22, 4.17, 28.51], [-0.0, 5.47, 8.11], [-10.41, 4.23, 7.45], [-10.4, 2.93, 9.67], [-12.48, 1.47, 9.77], [-12.48, 5.87, 11.86], [-10.4, 4.38, 11.8], [-10.41, 2.94, 13.91], [0.0, 1.47, 13.91], [0.0, 0.0, 15.99], [-10.41, 4.41, 15.99], [-10.41, 2.94, 18.07], [0.0, 1.47, 18.07], [0.0, 0.0, 20.15], [-10.41, 4.41, 20.15], [-10.41, 2.94, 22.23], [0.0, 1.47, 22.23], [-12.45, 0.01, 24.31], [-10.42, 4.37, 24.38], [-10.39, 2.96, 26.55], [-12.48, 1.46, 26.42], [-0.18, 5.63, 28.28], [-10.35, 4.47, 28.69], [-6.91, 2.21, 40.39], [-4.99, 3.68, 40.55], [-3.08, 2.21, 40.32], [-5.96, 3.68, 38.04], [-4.07, 2.21, 37.97], [-2.11, 3.69, 37.95], [-4.92, 2.18, 35.67], [-3.0, 3.69, 35.63], [-1.07, 2.26, 35.58], [-3.88, 3.66, 33.18], [-2.02, 2.2, 33.03], [-6.28, 2.26, 33.18], [-2.91, 2.34, 30.3], [-0.8, 0.99, 29.91], [-5.39, 3.66, 30.79], [-0.67, 3.68, 40.39], [-11.24, 5.15, 40.55], [-9.33, 3.68, 40.32], [-12.2, 5.15, 38.04], [-10.31, 3.68, 37.97], [-8.35, 5.16, 37.95], [-11.17, 3.65, 35.67], [-9.24, 5.16, 35.63], [-7.31, 3.73, 35.58], [-10.14, 5.16, 33.43], [-8.26, 3.58, 32.93], [-0.11, 3.71, 33.3], [-9.08, 3.64, 30.71], [-7.83, 1.65, 29.56], [-11.45, 5.19, 31.03], [-6.91, 5.16, 40.39], [-4.99, 0.73, 40.55], [-3.08, 5.15, 40.32], [-5.96, 0.74, 38.04], [-4.07, 5.15, 37.97], [-2.11, 0.74, 37.95], [-4.92, 5.12, 35.67], [-3.0, 0.74, 35.63], [-1.07, 5.2, 35.58], [-3.92, 0.77, 33.25], [-2.01, 5.23, 33.12], [-6.26, 5.13, 33.2], [-2.84, 5.27, 30.86], [-0.79, 3.8, 31.05], [-5.27, 0.84, 30.79], [-0.67, 0.74, 40.39], [-11.24, 2.2, 40.55], [-9.33, 0.74, 40.32], [-12.2, 2.21, 38.04], [-10.31, 0.74, 37.97], [-8.35, 2.22, 37.95], [-11.17, 0.71, 35.67], [-9.24, 2.22, 35.63], [-7.31, 0.79, 35.58], [-10.19, 2.24, 33.38], [-8.13, 0.76, 33.39], [-0.09, 0.79, 33.22], [-9.2, 0.79, 31.22], [-7.3, 5.38, 31.05], [-11.53, 2.22, 30.93]], "relaxed_positions_A": [[-8.33, 5.47, 8.11], [-6.24, 4.23, 7.45], [-6.24, 2.93, 9.67], [-8.32, 1.47, 9.77], [-8.32, 5.87, 11.86], [-6.24, 4.38, 11.8], [-6.24, 2.94, 13.91], [-8.32, 1.47, 13.91], [-8.32, 0.0, 15.99], [-6.24, 4.41, 15.99], [-6.24, 2.94, 18.07], [-8.32, 1.47, 18.07], [-8.32, 0.0, 20.15], [-6.24, 4.41, 20.15], [-6.24, 2.94, 22.23], [-8.32, 1.47, 22.23], [-8.36, 5.88, 24.3], [-6.27, 4.41, 24.31], [-6.23, 2.96, 26.41], [-8.32, 1.49, 26.35], [-8.14, 5.84, 28.36], [-6.15, 4.32, 28.53], [-4.16, 5.47, 8.11], [-2.08, 4.23, 7.45], [-2.08, 2.93, 9.67], [-4.16, 1.47, 9.77], [-4.16, 5.87, 11.86], [-2.08, 4.38, 11.8], [-2.08, 2.94, 13.91], [-4.16, 1.47, 13.91], [-4.16, 0.0, 15.99], [-2.08, 4.41, 15.99], [-2.08, 2.94, 18.07], [-4.16, 1.47, 18.07], [-4.16, 0.0, 20.15], [-2.08, 4.41, 20.15], [-2.08, 2.94, 22.23], [-4.16, 1.47, 22.23], [-4.18, 5.84, 24.27], [-2.06, 4.43, 24.3], [-2.11, 2.89, 26.32], [-4.18, 1.46, 26.31], [-4.13, 5.86, 28.34], [-2.24, 4.15, 28.51], [-0.0, 5.47, 8.11], [-10.41, 4.23, 7.45], [-10.4, 2.93, 9.67], [-12.48, 1.47, 9.77], [-12.48, 5.87, 11.86], [-10.4, 4.38, 11.8], [-10.41, 2.94, 13.91], [0.0, 1.47, 13.91], [0.0, 0.0, 15.99], [-10.41, 4.41, 15.99], [-10.41, 2.94, 18.07], [0.0, 1.47, 18.07], [0.0, 0.0, 20.15], [-10.41, 4.41, 20.15], [-10.41, 2.94, 22.23], [0.0, 1.47, 22.23], [-12.45, 0.0, 24.31], [-10.41, 4.36, 24.38], [-10.4, 2.94, 26.56], [-12.48, 1.45, 26.42], [-0.19, 5.61, 28.28], [-10.35, 4.45, 28.72], [-6.92, 2.23, 40.38], [-5.0, 3.69, 40.55], [-3.09, 2.23, 40.31], [-5.97, 3.7, 38.04], [-4.08, 2.22, 37.96], [-2.12, 3.7, 37.95], [-4.93, 2.2, 35.67], [-3.01, 3.71, 35.62], [-1.08, 2.27, 35.58], [-3.88, 3.68, 33.19], [-2.01, 2.2, 33.11], [-6.27, 2.26, 33.18], [-2.93, 2.29, 30.22], [-0.77, 1.03, 29.87], [-5.37, 3.64, 30.81], [-0.68, 3.7, 40.38], [-11.25, 5.16, 40.55], [-9.34, 3.7, 40.31], [-12.21, 5.17, 38.04], [-10.32, 3.7, 37.96], [-8.36, 5.18, 37.95], [-11.17, 3.67, 35.67], [-9.25, 5.18, 35.62], [-7.32, 3.75, 35.58], [-10.16, 5.17, 33.4], [-8.25, 3.63, 33.04], [-0.11, 3.73, 33.3], [-9.05, 3.67, 30.76], [-7.75, 1.66, 29.58], [-11.45, 5.24, 31.0], [-6.92, 5.17, 40.38], [-5.0, 0.75, 40.55], [-3.09, 5.17, 40.31], [-5.97, 0.76, 38.04], [-4.08, 5.17, 37.96], [-2.12, 0.76, 37.95], [-4.93, 5.14, 35.67], [-3.01, 0.76, 35.62], [-1.08, 5.22, 35.58], [-3.93, 0.78, 33.25], [-2.01, 5.23, 33.18], [-6.26, 5.14, 33.2], [-2.85, 5.3, 30.88], [-0.83, 3.85, 31.06], [-5.29, 0.84, 30.8], [-0.68, 0.76, 40.38], [-11.25, 2.22, 40.55], [-9.34, 0.76, 40.31], [-12.21, 2.23, 38.04], [-10.32, 0.75, 37.96], [-8.36, 2.23, 37.95], [-11.17, 0.72, 35.67], [-9.25, 2.23, 35.62], [-7.32, 0.8, 35.58], [-10.22, 2.27, 33.35], [-8.15, 0.79, 33.4], [-0.06, 0.8, 33.19], [-9.21, 0.84, 31.22], [-7.35, 5.39, 31.07], [-11.51, 2.29, 30.87]], "largest_force_eV_per_A": 0.016}, "notes_on_the_results": {"warnings": ["The joined cell has rearranged, moving an atom of F in Ag₂F by 1.5 Å, and another search could end elsewhere.", "The crystals have begun to react or mix, and the values include that. These atoms have lost at least half of their shortest bonds to their own crystal, and are bonded to the other: 1 Ag of Ag₂F (from F to P)."]}, "run_times": ["structure search with the learned potential PET-MAD and D3 (126 atoms): 276 s on 16 vCPUs (AMD EPYC).", "r²SCAN+rVV10 potentials and edges of a bulk crystal in our DFT code (2 atoms): 13 s on 16 vCPUs (Intel Xeon).", "HSE06 band edges of a bulk crystal in our DFT code (2 atoms): 19 s on 16 vCPUs (Intel Xeon).", "r²SCAN+rVV10 relaxation of a slab in our DFT code, 3 runs (60 to 126 atoms): 121 to 547 s each on 16 vCPUs (Intel Xeon).", "r²SCAN+rVV10 single point of a slab in our DFT code (126 atoms): 201 s on 60 vCPUs (AMD EPYC).", "r²SCAN+rVV10 single point of a slab in our DFT code, 2 runs (60 to 66 atoms): 104 to 114 s each on 16 vCPUs (Intel Xeon)."]}